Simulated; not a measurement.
{"series": "The ideal strength of wurtzite AlN in shear on (1 0 -1 0) along [-1 2 -1 0], with a guest on 1 of 8 N sites", "what_changes": "the guest", "about": "These values are gathered from the members' own records, and the series may have further members that aren't given here. A pair of members is compared in the methods that have both. The methods disagree on it if two put it in opposite orders, each by more than any stated margin, and it's otherwise too close to tell if one is within that margin. Signs are counted likewise. A percentage is null where the mean size is within the margin. Agreement between methods doesn't show that they're right.", "quantities": [{"quantity": "the peak stress, in GPa", "methods_and_checks": ["The ideal strength is the first peak of the true stress against the engineering strain, along a path that keeps the cell's periodicity and the symmetry that the load leaves. It is an upper bound for a crystal with no defects, and real ones usually fail far below it. But where a guest's first peak comes at under 65% of the strain of the pure host's, its path is followed on, and a clearly higher peak is given in its place, unless the cell keeps a strain of over 5% along the load, or a change in energy of over 0.2 eV, once it's unloaded from there. Each functional followed its own path in VASP 6.6.1 (a patched build), but any value of HSE06's is an estimate from a single point. Earlier instabilities were tested only in the pure host. Values of this sort haven't been checked against measurements."], "members": [{"member": "C", "note": "In PBEsol the cell's moment is 1.0 μB with no load and under 0.5 at the highest stress, and it jumps on the way. In RPBE the cell's moment is 1.0 μB with no load and under 0.5 at the highest stress, and it jumps on the way. The guest's cell distorts with no load, and only one of that distortion's orientations to the load was followed.", "r2SCAN": 17.2, "PBEsol": 13.6, "RPBE": 14.9, "HSE06": 17.0}, {"member": "O", "note": "In RPBE the peak is a later one. The stress has a first peak of 6.29 GPa at a strain of 6.1%, where the guest probably rearranges, and then climbs higher. In PBEsol the cell's moment is under 0.5 μB with no load and under 0.5 at the highest stress, where r²SCAN starts with 1.0, so it may follow another magnetic state. In RPBE the structure changes abruptly, or the stress dips, just past 6.1% strain and 6.29 GPa, so its highest stress may be another form's. In RPBE the cell's moment is under 0.5 μB with no load and 0.9 at the highest stress, where r²SCAN starts with 1.0, so it may follow another magnetic state. The guest's cell distorts with no load, and only one of that distortion's orientations to the load was followed.", "r2SCAN": 17.6, "PBEsol": 15.0, "RPBE": 15.9, "HSE06": 17.3}, {"member": "Si", "note": "In PBEsol the cell's moment is under 0.5 μB with no load and under 0.5 at the highest stress, where r²SCAN starts with 0.8, so it may follow another magnetic state. In RPBE the cell's moment is under 0.5 μB with no load and under 0.5 at the highest stress, where r²SCAN starts with 0.8, so it may follow another magnetic state.", "r2SCAN": 12.9, "PBEsol": 11.0, "RPBE": 11.4, "HSE06": 12.8}, {"member": "P", "r2SCAN": 13.9, "PBEsol": 11.5, "RPBE": 12.4, "HSE06": 13.6}, {"member": "S", "note": "In PBEsol the cell's moment is under 0.5 μB with no load and under 0.5 at the highest stress, where r²SCAN starts with 1.0, so it may follow another magnetic state. In RPBE the cell's moment is 1.0 μB with no load and under 0.5 at the highest stress, and it jumps on the way.", "r2SCAN": 18.9, "PBEsol": 14.6, "RPBE": 15.7, "HSE06": 18.5}, {"member": "As", "r2SCAN": 13.2, "PBEsol": 11.4, "RPBE": 11.6, "HSE06": 12.9}, {"member": "Sb", "r2SCAN": 9.75, "PBEsol": 9.17, "RPBE": 8.36, "HSE06": 9.65}, {"member": "Te", "r2SCAN": 16.1, "PBEsol": 13.9, "RPBE": 13.7, "HSE06": 16.0}, {"member": "Bi", "r2SCAN": 8.86, "PBEsol": 8.15, "RPBE": 7.56, "HSE06": 8.72}], "agreement": {"margin": 0.2, "all methods": {"on_each_member's_sign": {"agree": 9, "disagree": 0}, "on_each_pair's_order": {"agree": 32, "disagree": 2, "too_close_to_tell": 2}}, "PBEsol against r2SCAN": {"on_each_member's_sign": {"agree": 9, "disagree": 0}, "on_each_pair's_order": {"agree": 33, "disagree": 2, "too_close_to_tell": 1}, "mean_difference": -2.23, "mean_absolute_difference_as_percent_of_the_mean_size": 15.6, "mean_absolute_difference_in_changes_between_members_as_percent_of_their_mean_size": 34.1}, "RPBE against r2SCAN": {"on_each_member's_sign": {"agree": 9, "disagree": 0}, "on_each_pair's_order": {"agree": 34, "disagree": 0, "too_close_to_tell": 2}, "mean_difference": -1.88, "mean_absolute_difference_as_percent_of_the_mean_size": 13.2, "mean_absolute_difference_in_changes_between_members_as_percent_of_their_mean_size": 16.5}, "HSE06 against r2SCAN": {"on_each_member's_sign": {"agree": 9, "disagree": 0}, "on_each_pair's_order": {"agree": 35, "disagree": 0, "too_close_to_tell": 1}, "mean_difference": -0.216, "mean_absolute_difference_as_percent_of_the_mean_size": 1.5, "mean_absolute_difference_in_changes_between_members_as_percent_of_their_mean_size": 3.1}}}, {"quantity": "the peak stress's change from the pure host's, in per cent", "methods_and_checks": ["The ideal strength is the first peak of the true stress against the engineering strain, along a path that keeps the cell's periodicity and the symmetry that the load leaves. It is an upper bound for a crystal with no defects, and real ones usually fail far below it. But where a guest's first peak comes at under 65% of the strain of the pure host's, its path is followed on, and a clearly higher peak is given in its place, unless the cell keeps a strain of over 5% along the load, or a change in energy of over 0.2 eV, once it's unloaded from there. Each functional followed its own path in VASP 6.6.1 (a patched build), but any value of HSE06's is an estimate from a single point. Earlier instabilities were tested only in the pure host. Values of this sort haven't been checked against measurements."], "members": [{"member": "C", "note": "In PBEsol the cell's moment is 1.0 μB with no load and under 0.5 at the highest stress, and it jumps on the way. In RPBE the cell's moment is 1.0 μB with no load and under 0.5 at the highest stress, and it jumps on the way. The guest's cell distorts with no load, and only one of that distortion's orientations to the load was followed.", "r2SCAN": -13.5, "PBEsol": -19.0, "RPBE": -17.1}, {"member": "O", "note": "In RPBE the peak is a later one. The stress has a first peak of 6.29 GPa at a strain of 6.1%, where the guest probably rearranges, and then climbs higher. In PBEsol the cell's moment is under 0.5 μB with no load and under 0.5 at the highest stress, where r²SCAN starts with 1.0, so it may follow another magnetic state. In RPBE the structure changes abruptly, or the stress dips, just past 6.1% strain and 6.29 GPa, so its highest stress may be another form's. In RPBE the cell's moment is under 0.5 μB with no load and 0.9 at the highest stress, where r²SCAN starts with 1.0, so it may follow another magnetic state. The guest's cell distorts with no load, and only one of that distortion's orientations to the load was followed.", "r2SCAN": -11.4, "PBEsol": -11.0, "RPBE": -11.7}, {"member": "Si", "note": "In PBEsol the cell's moment is under 0.5 μB with no load and under 0.5 at the highest stress, where r²SCAN starts with 0.8, so it may follow another magnetic state. In RPBE the cell's moment is under 0.5 μB with no load and under 0.5 at the highest stress, where r²SCAN starts with 0.8, so it may follow another magnetic state.", "r2SCAN": -35.0, "PBEsol": -34.5, "RPBE": -36.8}, {"member": "P", "r2SCAN": -30.0, "PBEsol": -31.5, "RPBE": -31.1}, {"member": "S", "note": "In PBEsol the cell's moment is under 0.5 μB with no load and under 0.5 at the highest stress, where r²SCAN starts with 1.0, so it may follow another magnetic state. In RPBE the cell's moment is 1.0 μB with no load and under 0.5 at the highest stress, and it jumps on the way.", "r2SCAN": -5.0, "PBEsol": -12.9, "RPBE": -12.5}, {"member": "As", "r2SCAN": -33.9, "PBEsol": -32.4, "RPBE": -35.7}, {"member": "Sb", "r2SCAN": -51.0, "PBEsol": -45.4, "RPBE": -53.5}, {"member": "Te", "r2SCAN": -19.2, "PBEsol": -17.2, "RPBE": -23.6}, {"member": "Bi", "r2SCAN": -55.5, "PBEsol": -51.5, "RPBE": -57.9}], "agreement": {"margin": 2.0, "all methods": {"on_each_member's_sign": {"agree": 9, "disagree": 0}, "on_each_pair's_order": {"agree": 32, "disagree": 0, "too_close_to_tell": 4}}, "PBEsol against r2SCAN": {"on_each_member's_sign": {"agree": 9, "disagree": 0}, "on_each_pair's_order": {"agree": 32, "disagree": 0, "too_close_to_tell": 4}, "mean_difference": -0.1, "mean_absolute_difference_as_percent_of_the_mean_size": 11.4, "mean_absolute_difference_in_changes_between_members_as_percent_of_their_mean_size": 23.9}, "RPBE against r2SCAN": {"on_each_member's_sign": {"agree": 9, "disagree": 0}, "on_each_pair's_order": {"agree": 34, "disagree": 0, "too_close_to_tell": 2}, "mean_difference": -2.82, "mean_absolute_difference_as_percent_of_the_mean_size": 10.0, "mean_absolute_difference_in_changes_between_members_as_percent_of_their_mean_size": 11.4}}}]}